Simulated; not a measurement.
{"material": "Fm-3m Ca(111) on Pmn2₁ Cu₂CdSiSe₄(010)", "family": "metals on semiconductors and insulators", "design": {"substrate": "Cu2CdSiSe4", "film": "Ca", "fit": 1}, "method": "One abrupt interface between two stoichiometric slabs in vacuum, at 0 K, with the film strained to the substrate. Indices are on the axes of each space group's standard setting. Each crystal was relaxed beforehand in r²SCAN+rVV10 in VASP. The learned potential PET-MAD ranked its faces and endings, and with D3 chose the arrangement, and but for magnetic metals and some other magnets set the film's thinning and inner displacements and each slab's far face, which DFT holds as they are. r²SCAN+rVV10 in our DFT code (PAW, 480 eV, dipole correction) relaxed up to 6 Å on each side of the interface, and the same atoms of each slab alone, for up to three pairs of endings. The values are those of the pair with the highest work of separation less the cost of its two cuts, which is the potential's less what the bare slabs gain in DFT. Band edges are those of the unstrained bulk crystals in HSE06, plus any spin–orbit shift from r²SCAN in VASP, lined up by the atoms' potentials in each slab's middle, and followed to the interface along any field there.", "check_against_measurements": {"summary": "The barriers were compared with published measurements on 249 pairs, whatever face was measured and with a pair's two barriers related by its measured gap, and were 0.45 eV off for electrons and 0.53 for holes (root mean square), with the largest misses on wide gaps. Their differences between two substrates under one metal beat predicting none, though for electrons only narrowly without the gaps of over 5 eV, but those between two metals on one substrate didn't: they were 0.44 eV off against 0.38, though 70% of those measured at 0.2 eV or more had the right sign. The works were compared with those of 62 pairs, mostly from liquid drops on ceramics or glass and then raised by 28% (the median by which the solid metals' calculated surface energies exceed their liquids' measured surface tensions), and were 0.76 J/m² too high on average, most of all on nitrides, SiC and diamond, and their differences were worse than predicting none (1.04 against 0.54 J/m²). The dipole is unchecked. Where two metals' barriers were calculated to differ by 0.65 eV or more, the measured difference was typically a third of that, so a ranking of metals is the calculation's, and may not hold in real contacts. The 25 electron barriers that were calculated at 0.6 eV or less, with 1.5 eV or more for holes, were 0.5 eV too low on average. About a fifth of the library was added after this comparison: most of its magnets, ordered alloys and semimetals, every crystal of over 24 atoms, and those with Pr, Nd or a noble gas. Eleven electron barriers with those metals, seven of them Cr's, were then 0.77 eV off, or 0.43 without Cr on BN, which was 2.2 eV too low. Three more were stopped unfinished.", "properties": {"electron barrier": {"bar": "missed, with an error in a change of substrate of 0.63 eV, against a bar of 0.40 and 1.31 for predicting no change", "least_change_taken_as_resolved": "0.65 eV"}, "hole barrier": {"bar": "missed, with an error in a change of substrate of 0.80 eV, against a bar of 0.40 and 1.71 for predicting no change", "least_change_taken_as_resolved": "0.8 eV"}}, "failed": {"a barrier's change between two metals on one substrate": "an error of 0.44 eV, against a bar of 0.40 and 0.38 for predicting no change", "work of separation": "an error in a change of 1.04 J/m², against a bar of 0.45 and 0.54 for predicting no change"}}, "known_limit": "Against measurements of liquid metals on crystals with a gap, this method's works of separation did worse than predicting no change. They are those of ideal, clean faces, and can be many times the measured ones, above all on diamond, SiC and nitrides.", "warnings": ["Nothing tests how far the two crystals would react in time, or whether this interface could be grown. Other faces, endings or oxygen contents can give very different values."], "caution": "Some of these results are doubtful; see the notes after them.", "substrate": {"formula": "Cu2CdSiSe4", "space_group": "Pmn2_1", "lattice_lengths_A": [7.989, 6.775, 6.556], "face": "(010)", "cells_in_the_ending": 1, "outer_planes_before_relaxing": "Cu₂Se₂, SiSe at 1.0 Å, CdSe at 1.3 Å", "on_the_relaxed_bare_face": "each element's outermost atom lies at a depth of 0.0 Å for Se, 0.8 Å for Cu, 1.2 Å for Si and 1.3 Å for Cd", "hse06_gap_eV": 1.57, "r2scan_rvv10_gap_without_spin_orbit_coupling_eV": 0.8, "spin_orbit_coupling_included": true, "bare_ionisation_energy_eV": 5.58, "bare_electron_affinity_eV": 4.01}, "film": {"formula": "Ca", "space_group": "Fm-3m", "lattice_lengths_A": [5.555, 5.555, 5.555], "face": "(111)", "cells_in_the_ending": 1, "outer_planes_before_relaxing": "Ca, Ca at 3.2 Å", "note": "The lattice lengths are the unstrained crystal's, and the bare levels the strained film's.", "bare_work_function_eV": 3.16}, "fit": "4 cells of Ca(111) on 1 of Cu₂CdSiSe₄(010), with [1-21] along [001], in 52.4 Å² and 80 atoms; the film is strained by +1.7% and −3.6% in the plane and +0.3% along its normal", "values": {"electron_barrier_eV": 0.5, "hole_barrier_eV": 1.07, "work_of_separation_J_per_m2": 1.59, "shortest_distance_across_A": 2.76, "interface_dipole_eV": -1.35}, "standard_errors": {}, "definitions": {"electron_barrier_eV": "The substrate's conduction edge less the Fermi level.", "hole_barrier_eV": "The Fermi level less the substrate's valence edge.", "work_of_separation_J_per_m2": "The energy to part the interface into two relaxed slabs, with the film still strained.", "shortest_distance_across_A": "The shortest distance between an atom of the substrate and one of the film.", "interface_dipole_eV": "How far joining raises the film's levels against the substrate's, from where a common vacuum level puts them."}, "search": ["the learned potential PET-MAD, with D3's dispersion, relaxed 32 placings, and has a work of separation of 1.43 J/m² for this one", "Cu₂CdSiSe₄ ends, before relaxing and in one cell of its face, in Cu₂Se₂, SiSe at 1.0 Å, CdSe at 1.3 Å"], "other_endings": [], "bonding": "shortest distance across 2.76 Å (Ca–Se, the film's atom first); contacts within 1.17 times their covalent radii and 0.7 Å of both atoms' shortest: Ca–Se 21.0 per nm² at 2.76–3.22 Å, Ca–Cu 11.5 per nm² at 2.80–3.18 Å, Ca–Si 1.9 per nm² at 2.88 Å, Ca–Cd 5.7 per nm² at 3.14–3.36 Å", "structure": {"cell_A": [[6.556, 0.0, 0.0], [0.0, 7.989, 0.0], [0.0, 0.0, 50.4]], "symbols": "Se Se Cu Cu Se Si Cd Se Se Cd Si Se Cu Cu Se Se Se Se Cu Cu Se Si Cd Se Se Cd Si Se Cu Cu Se Se Se Se Cu Cu Se Si Cd Se Se Cd Si Se Cu Cu Se Se Se Se Cu Cu Se Si Cd Se Se Cd Si Se Cu Cu Se Se Ca Ca Ca Ca Ca Ca Ca Ca Ca Ca Ca Ca Ca Ca Ca Ca", "substrate_atoms": 64, "positions_from_the_learned_potential_A": [[5.72, 2.19, 6.95], [5.72, 5.81, 6.95], [3.56, 2.04, 7.79], [3.55, 5.95, 7.79], [2.25, 3.99, 7.78], [6.5, 4.0, 8.1], [6.41, 0.01, 8.29], [2.56, 7.99, 8.39], [5.91, 4.0, 10.34], [3.24, 3.99, 10.28], [3.23, 0.0, 10.57], [5.52, 0.0, 10.77], [0.0, 2.01, 11.52], [0.0, 5.98, 11.52], [2.39, 1.82, 11.65], [2.39, 6.17, 11.65], [5.67, 2.17, 13.78], [5.67, 5.81, 13.78], [3.28, 1.99, 13.9], [3.28, 6.0, 13.9], [2.24, 3.99, 14.7], [6.5, 3.99, 14.9], [6.53, 0.0, 15.07], [2.63, 0.0, 15.09], [5.9, 3.99, 17.11], [3.25, 3.99, 17.13], [3.23, 0.0, 17.3], [5.52, 0.0, 17.5], [0.0, 2.01, 18.3], [0.0, 5.98, 18.3], [2.39, 1.82, 18.43], [2.39, 6.17, 18.43], [5.67, 2.17, 20.55], [5.67, 5.81, 20.55], [3.28, 1.99, 20.68], [3.28, 6.0, 20.68], [2.24, 3.99, 21.47], [6.5, 3.99, 21.67], [6.53, 0.0, 21.84], [2.63, 0.0, 21.86], [5.9, 3.99, 23.89], [3.25, 3.99, 23.91], [3.23, 0.0, 24.08], [5.52, 0.0, 24.28], [0.0, 2.01, 25.07], [0.0, 5.98, 25.07], [2.39, 1.82, 25.2], [2.39, 6.17, 25.2], [5.67, 2.17, 27.32], [5.67, 5.81, 27.32], [3.26, 2.12, 27.44], [3.29, 5.79, 27.39], [2.2, 4.0, 28.5], [6.44, 4.0, 28.49], [0.19, 0.0, 28.38], [2.81, 7.93, 28.38], [5.58, 4.12, 30.72], [3.08, 2.95, 30.76], [3.39, 0.37, 30.52], [5.73, 7.97, 30.91], [6.39, 2.12, 31.69], [5.03, 6.04, 32.38], [1.63, 2.4, 33.26], [2.51, 6.59, 31.82], [6.31, 7.32, 43.45], [2.14, 3.33, 40.32], [1.24, 1.44, 36.92], [3.96, 0.84, 33.44], [6.31, 3.33, 43.45], [2.14, 7.32, 40.32], [1.23, 5.44, 37.31], [3.01, 4.85, 34.08], [3.03, 1.33, 43.45], [5.42, 5.32, 40.32], [4.47, 3.23, 37.3], [6.19, 4.05, 34.22], [3.03, 5.32, 43.45], [5.42, 1.33, 40.32], [4.56, 7.19, 36.86], [0.56, 7.63, 33.66]], "relaxed_positions_A": [[5.72, 2.19, 6.95], [5.72, 5.81, 6.95], [3.56, 2.04, 7.79], [3.55, 5.95, 7.79], [2.25, 3.99, 7.78], [6.5, 4.0, 8.1], [6.41, 0.01, 8.29], [2.56, 7.99, 8.39], [5.91, 4.0, 10.34], [3.24, 3.99, 10.28], [3.23, 0.0, 10.57], [5.52, 0.0, 10.77], [0.0, 2.01, 11.52], [0.0, 5.98, 11.52], [2.39, 1.82, 11.65], [2.39, 6.17, 11.65], [5.67, 2.17, 13.78], [5.67, 5.81, 13.78], [3.28, 1.99, 13.9], [3.28, 6.0, 13.9], [2.24, 3.99, 14.7], [6.5, 3.99, 14.9], [6.53, 0.0, 15.07], [2.63, 0.0, 15.09], [5.9, 3.99, 17.11], [3.25, 3.99, 17.13], [3.23, 0.0, 17.3], [5.52, 0.0, 17.5], [0.0, 2.01, 18.3], [0.0, 5.98, 18.3], [2.39, 1.82, 18.43], [2.39, 6.17, 18.43], [5.67, 2.17, 20.55], [5.67, 5.81, 20.55], [3.28, 1.99, 20.68], [3.28, 6.0, 20.68], [2.24, 3.99, 21.47], [6.5, 3.99, 21.67], [6.53, 0.0, 21.84], [2.63, 0.0, 21.86], [5.9, 3.99, 23.89], [3.25, 3.99, 23.91], [3.23, 0.0, 24.08], [5.52, 0.0, 24.28], [0.0, 2.01, 25.07], [0.0, 5.98, 25.07], [2.39, 1.82, 25.2], [2.39, 6.17, 25.2], [5.67, 2.17, 27.32], [5.67, 5.81, 27.32], [3.28, 2.12, 27.43], [3.28, 5.87, 27.44], [2.33, 4.0, 28.52], [6.58, 3.99, 28.46], [-0.05, -0.01, 28.57], [2.57, 8.0, 28.34], [5.91, 4.12, 30.65], [3.2, 3.47, 31.2], [2.83, 0.64, 30.5], [5.17, 8.04, 30.96], [6.28, 2.02, 31.69], [4.08, 6.21, 32.5], [0.7, 2.11, 33.96], [1.84, 6.76, 31.69], [5.71, 7.03, 43.29], [1.54, 3.03, 40.16], [0.59, 1.13, 36.78], [3.2, 0.96, 33.34], [5.71, 3.03, 43.29], [1.54, 7.03, 40.16], [0.56, 5.15, 37.17], [2.13, 4.74, 33.86], [2.43, 1.04, 43.29], [4.81, 5.03, 40.16], [3.83, 2.96, 37.12], [5.29, 4.03, 33.77], [2.43, 5.03, 43.29], [4.81, 1.04, 40.16], [3.88, 6.91, 36.66], [-0.18, 7.44, 33.57]], "largest_force_eV_per_A": 0.032}, "notes_on_the_results": {"warnings": ["The joined cell has rearranged, moving an atom of Se in Cu₂CdSiSe₄ by 2.6 Å and an atom of Ca in Ca by 1.3 Å, and another search could end elsewhere.", "The crystals have begun to react or mix, and the values include that. These atoms have lost at least half of their shortest bonds to their own crystal, and are bonded to the other: 1 Cd of Cu₂CdSiSe₄ (from Se to Ca) and 1 Se of Cu₂CdSiSe₄ (from Si to Ca)."]}, "run_times": ["structure search with the learned potential PET-MAD and D3 (80 atoms): 167 s on 16 vCPUs (AMD EPYC).", "r²SCAN+rVV10 potentials and edges of a bulk crystal in our DFT code (16 atoms): 9 s on 16 vCPUs (AMD EPYC).", "HSE06 band edges of a bulk crystal in our DFT code (16 atoms): 16 s on 16 vCPUs (AMD EPYC).", "r²SCAN+rVV10 relaxation of a slab in our DFT code, 2 runs (64 to 80 atoms): 106 to 900 s each on 16 vCPUs (AMD EPYC).", "r²SCAN+rVV10 single point of a slab in our DFT code, 2 runs (64 to 80 atoms): 116 to 379 s each on 16 vCPUs (AMD EPYC).", "r²SCAN+rVV10 relaxation of a slab in our DFT code (16 atoms): 27 s on 16 vCPUs (AMD EPYC).", "r²SCAN+rVV10 single point of a slab in our DFT code (16 atoms): 23 s on 16 vCPUs (AMD EPYC)."]}